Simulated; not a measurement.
{"series": "Wet etching by HF with HCl, with 3 further water molecules: Si–NHSiH₃, with NH₂ or OH on the centre", "what_changes": "the number of OH groups on the centre", "about": "These values are gathered from the members' own records, and the series may have further members that aren't given here. A pair of members is compared in the methods that have both. The methods disagree on it if two put it in opposite orders, each by more than any stated margin, and it's otherwise too close to tell if one is within that margin. Signs are counted likewise. A percentage is null where the mean size is within the margin. Agreement between methods doesn't show that they're right.", "quantities": [{"quantity": "the free-energy barrier at 25 °C, in kJ/mol, as the largest rise from the separate reactants, their complex or an intermediate", "methods_and_checks": ["Each cluster is a free molecule, whose name gives the bond that breaks after a dash, or as atoms 1 and 2 of its SMILES, and one step's rate isn't a film's etch rate. The functionals' values are def2-TZVPD single points by PySCF 2.15.1, in SMD water unless another continuum is named, on B3LYP-D4's structures, which a learned potential proposed, and with B3LYP-D4's vibrations. Any CCSD(T) is Psi4 1.11's DLPNO, with MP2's correction to the basis limit and ωB97M-V's solvation. The separate reactants are the cluster alone, and the etchant with its waters, each at 1 mol/L but for water, which is pure. Every method's barrier is along the path whose top is the lowest found by ωB97M-V, though it may start from a minimum beside that path, and every method's highest free energy is on that same path, which needn't be the lowest by the other methods. These calculations missed their check against measurements. ωB97M-V's barriers are 13 kJ/mol (17%) off on average for molecules in water, and order 49 of 53 clearly different pairs rightly, but its differences are about as far off as the measured ones are large. Against films' etch rates it's 27 kJ/mol (30%) off for Si, Ge and their compounds, and 44 (54%) too low for metals' oxides. It orders only 24 of 35 clear pairs of films rightly, and wrongly makes nitride faster than silica in dilute HF, and Ge slower than Si in H₂O₂.", "The etchant's parts start together, and the cost of bringing them together from a dilute bath is left out."]}, {"quantity": "the path's highest free energy above the separate reactants at 25 °C, in kJ/mol", "methods_and_checks": ["Each cluster is a free molecule, whose name gives the bond that breaks after a dash, or as atoms 1 and 2 of its SMILES, and one step's rate isn't a film's etch rate. The functionals' values are def2-TZVPD single points by PySCF 2.15.1, in SMD water unless another continuum is named, on B3LYP-D4's structures, which a learned potential proposed, and with B3LYP-D4's vibrations. Any CCSD(T) is Psi4 1.11's DLPNO, with MP2's correction to the basis limit and ωB97M-V's solvation. The separate reactants are the cluster alone, and the etchant with its waters, each at 1 mol/L but for water, which is pure. Every method's barrier is along the path whose top is the lowest found by ωB97M-V, though it may start from a minimum beside that path, and every method's highest free energy is on that same path, which needn't be the lowest by the other methods. These calculations missed their check against measurements. ωB97M-V's barriers are 13 kJ/mol (17%) off on average for molecules in water, and order 49 of 53 clearly different pairs rightly, but its differences are about as far off as the measured ones are large. Against films' etch rates it's 27 kJ/mol (30%) off for Si, Ge and their compounds, and 44 (54%) too low for metals' oxides. It orders only 24 of 35 clear pairs of films rightly, and wrongly makes nitride faster than silica in dilute HF, and Ge slower than Si in H₂O₂.", "The etchant's parts start together, and the cost of bringing them together from a dilute bath is left out."], "members": [{"member": "Si(NH₂)₃–NHSiH₃", "ωB97M-V": -29.2, "PBE0-D3(BJ)": -21.7, "r²SCAN-D4": -23.4, "LC-ωPBE-D3(BJ)": -29.0}, {"member": "Si(NH₂)₂(OH)–NHSiH₃", "ωB97M-V": -14.0, "PBE0-D3(BJ)": -12.1, "r²SCAN-D4": -14.7, "LC-ωPBE-D3(BJ)": -15.1, "ωB97M-V in C-PCM": -9.7}, {"member": "Si(NH₂)(OH)₂–NHSiH₃", "ωB97M-V": -19.7, "PBE0-D3(BJ)": -13.6, "r²SCAN-D4": -18.5, "LC-ωPBE-D3(BJ)": -15.6, "ωB97M-V in C-PCM": -18.8}, {"member": "Si(OH)₃–NHSiH₃", "ωB97M-V": 21.1, "PBE0-D3(BJ)": 26.4, "r²SCAN-D4": 21.7, "LC-ωPBE-D3(BJ)": 26.5, "ωB97M-V in C-PCM": 16.9}]}]}